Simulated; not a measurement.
{"formula": "Ca3YRhO6", "space_group": "R-3c", "property": "phonon spectrum", "method": {"name": "harmonic phonons by finite displacements in r²SCAN", "program": "The DFT code for the forces and phonopy 4.13 for the interpolation, with our own scripts for the force constants and sums", "known_error": "In our tests of r²SCAN on insulators without moments, the highest optical frequency at Γ, without any longitudinal shift, was typically 1.3% from the measured one (91 crystals) and the entropy at 298 K 1.2% (62), with nine in ten within about 6 and 4%, but one soft polar mode was 30% too low."}, "notes": ["The force constants are from frozen waves at 4 distinct wavevectors, on a superlattice that is at least 13 Å across.", "The LO–TO splitting is from Born charges and ε∞ found by perturbation theory with r²SCAN.", "The optical frequencies at Γ are without the shift of the longitudinal modes.", "The sums over the modes are given whether or not the crystal survives to each temperature, and leave out anharmonicity and thermal expansion.", "An instability between the calculated wavevectors could be missed, as could a weak one to a uniform strain.", "The Debye temperature is that of a Debye spectrum with the same mean frequency, and can lie far from the usual one, which rests on the sound waves.", "The dispersion's lines are in the reciprocal axes of the conventional cell, and run from Γ up to the wave that doubles the primitive cell. A point with * is interpolated, which is least sure for the lowest branches, and can make a real mode imaginary. At ζ = 0 the longitudinal modes have their shift for that direction.", "Wavevectors q are in the reciprocal axes of the conventional cell.", "The remaining notes are on the crystal's structure and ground state.", "In our tests on compounds of Rh, Ir, Pd, Pt or Au with oxygen or a halogen, the gap in r²SCAN was typically 30 to 50% narrower than HSE06's, which may itself be too wide."], "values": {"has_imaginary_modes": false, "highest_frequency_cm-1": 638, "optical_frequencies_at_gamma_cm-1": [106, 106, 139, 139, 151, 155, 163, 163, 166, 167, 171, 171, 175, 175, 176, 193, 193, 203, 211, 215, 216, 216, 221, 237, 252, 252, 252, 252, 272, 272, 281, 281, 293, 293, 307, 329, 329, 340, 340, 380, 380, 382, 382, 386, 386, 403, 414, 423, 423, 480, 486, 500, 509, 509, 550, 555, 555, 560, 560, 577, 577, 585, 611], "highest_longitudinal_frequency_at_gamma_cm-1": 638, "frequencies_at_zone_boundary_cm-1": {"q = (1/2, 0, 1/2)": [69, 69, 90, 90, 136, 136, 146, 146, 158, 158, 162, 162, 175, 175, 180, 180, 182, 182, 188, 188, 199, 199, 214, 214, 221, 221, 239, 239, 249, 249, 262, 262, 279, 279, 287, 287, 317, 317, 326, 326, 341, 341, 382, 382, 386, 386, 395, 395, 406, 406, 431, 431, 501, 501, 508, 508, 539, 539, 547, 547, 568, 568, 601, 601, 612, 612], "q = (0, 1/2, 1)": [78, 101, 104, 125, 131, 132, 133, 139, 146, 154, 163, 171, 171, 172, 182, 182, 185, 186, 199, 200, 201, 203, 209, 222, 229, 236, 237, 237, 245, 248, 249, 255, 257, 278, 278, 284, 299, 303, 330, 340, 340, 349, 358, 380, 382, 388, 402, 405, 410, 413, 414, 459, 495, 502, 510, 517, 530, 537, 548, 561, 579, 579, 586, 591, 612, 623], "q = (0, 0, 3/2)": [105, 105, 129, 129, 129, 129, 147, 147, 161, 161, 161, 161, 171, 171, 184, 184, 184, 184, 196, 196, 196, 196, 216, 216, 216, 216, 224, 224, 241, 241, 264, 264, 264, 264, 277, 277, 317, 317, 336, 336, 336, 336, 373, 373, 373, 373, 410, 410, 410, 410, 427, 427, 498, 498, 528, 528, 528, 528, 565, 565, 596, 596, 596, 596, 597, 597]}, "dispersion_cm-1": {"(ζ, 0, 0)": {"ζ = 0": [0, 0, 0, 106, 106, 139, 142, 151, 155, 163, 163, 166, 167, 171, 175, 175, 176, 188, 193, 193, 203, 211, 215, 216, 221, 237, 251, 251, 252, 252, 272, 272, 281, 281, 288, 293, 305, 307, 329, 329, 340, 347, 380, 380, 382, 383, 386, 386, 403, 414, 423, 429, 480, 486, 500, 509, 538, 550, 555, 555, 560, 577, 577, 585, 611, 638], "ζ = 3/4*": [90, 95, 106, 109, 130, 131, 132, 147, 152, 160, 161, 162, 167, 173, 176, 182, 183, 192, 194, 199, 204, 206, 213, 215, 223, 226, 229, 241, 246, 251, 254, 259, 262, 278, 278, 289, 299, 319, 333, 334, 340, 341, 371, 376, 384, 392, 395, 400, 409, 411, 416, 453, 488, 504, 515, 515, 531, 539, 547, 562, 582, 582, 586, 592, 610, 619], "ζ = 3/2": [78, 101, 104, 125, 131, 132, 133, 139, 146, 154, 163, 171, 171, 172, 182, 182, 185, 186, 199, 200, 201, 203, 209, 222, 229, 236, 237, 237, 245, 248, 249, 255, 257, 278, 278, 284, 299, 303, 330, 340, 340, 349, 358, 380, 382, 388, 402, 405, 410, 413, 414, 459, 495, 502, 510, 517, 530, 537, 548, 561, 579, 579, 586, 591, 612, 623]}, "(ζ, ζ, 0)": {"ζ = 0": [0, 0, 0, 106, 106, 139, 142, 151, 155, 163, 163, 166, 167, 171, 175, 175, 176, 188, 193, 193, 203, 211, 215, 216, 221, 237, 251, 251, 252, 252, 272, 272, 281, 281, 288, 293, 305, 307, 329, 329, 340, 347, 380, 380, 382, 383, 386, 386, 403, 414, 423, 429, 480, 486, 500, 509, 538, 550, 555, 555, 560, 577, 577, 585, 611, 638], "ζ = 1/3*": [60, 82, 104, 117, 122, 129, 134, 151, 152, 154, 164, 169, 170, 173, 175, 175, 182, 188, 195, 197, 205, 212, 214, 223, 229, 229, 238, 241, 245, 245, 254, 263, 263, 272, 288, 288, 296, 311, 328, 336, 338, 348, 361, 379, 384, 385, 396, 401, 412, 413, 414, 449, 493, 503, 511, 517, 527, 544, 545, 551, 570, 583, 585, 590, 612, 628], "ζ = 1/2": [78, 101, 104, 125, 131, 132, 133, 139, 146, 154, 163, 171, 171, 172, 182, 182, 185, 186, 199, 200, 201, 203, 209, 222, 229, 236, 237, 237, 245, 248, 249, 255, 257, 278, 278, 284, 299, 303, 330, 340, 340, 349, 358, 380, 382, 388, 402, 405, 410, 413, 414, 459, 495, 502, 510, 517, 530, 537, 548, 561, 579, 579, 586, 591, 612, 623]}, "(0, 0, ζ)": {"ζ = 0": [0, 0, 0, 106, 106, 139, 139, 155, 155, 163, 163, 166, 167, 171, 171, 175, 175, 187, 193, 193, 203, 211, 215, 216, 216, 221, 237, 251, 251, 252, 252, 272, 281, 281, 293, 293, 307, 314, 329, 329, 340, 340, 380, 380, 382, 382, 386, 386, 414, 423, 423, 459, 486, 500, 509, 509, 550, 555, 555, 560, 560, 577, 577, 585, 609, 611], "ζ = 3/4*": [83, 83, 113, 113, 115, 125, 139, 152, 152, 158, 160, 160, 169, 169, 173, 174, 174, 189, 189, 198, 198, 202, 206, 206, 225, 225, 230, 243, 253, 253, 263, 269, 269, 280, 287, 294, 294, 327, 327, 342, 342, 343, 375, 375, 393, 393, 396, 396, 405, 405, 411, 459, 486, 497, 511, 511, 539, 541, 541, 568, 568, 591, 594, 600, 600, 606], "ζ = 3/2": [105, 105, 129, 129, 129, 129, 147, 147, 161, 161, 161, 161, 171, 171, 184, 184, 184, 184, 196, 196, 196, 196, 216, 216, 216, 216, 224, 224, 241, 241, 264, 264, 264, 264, 277, 277, 317, 317, 336, 336, 336, 336, 373, 373, 373, 373, 410, 410, 410, 410, 427, 427, 498, 498, 528, 528, 528, 528, 565, 565, 596, 596, 596, 596, 597, 597]}}, "density_of_states": {"bin_width_cm-1": 40, "percent_of_modes": [0, 2, 5, 9, 16, 11, 9, 6, 6, 8, 6, 1, 6, 6, 6, 3]}, "mean_frequency_cm-1": 312, "mean_frequency_by_element_cm-1": {"Ca": 204, "Y": 213, "Rh": 261, "O": 392}, "debye_temperature_of_the_mean_frequency_K": 599, "widest_gap_cm-1": 20, "branch_groups": [{"branches": 42, "range_cm-1": [0, 349], "kinetic_energy_percent": {"Ca": 42, "O": 34, "Y": 13, "Rh": 11}}, {"branches": 10, "range_cm-1": [358, 460], "kinetic_energy_percent": {"O": 89}}, {"branches": 14, "range_cm-1": [480, 638], "kinetic_energy_percent": {"O": 91}}], "zero_point_energy_meV_per_atom": 58.1, "vibrational_free_energy_meV_per_atom": {"50 K": 58, "100 K": 57, "200 K": 47, "298 K": 30, "600 K": -61, "1000 K": -239}, "vibrational_entropy_J_per_K_mol_atoms": {"50 K": 0.9, "100 K": 4.5, "200 K": 13.3, "298 K": 20.7, "600 K": 36.2, "1000 K": 48.5}, "isochoric_heat_capacity_J_per_K_mol_atoms": {"50 K": 2.5, "100 K": 8.6, "200 K": 16.6, "298 K": 20.3, "600 K": 23.6, "1000 K": 24.4}, "isochoric_specific_heat_at_298_K_J_per_g_K": 0.546, "mean_on_site_force_constant_N_per_m": {"Ca": 109, "Y": 302, "Rh": 544, "O": 165}, "rms_displacement_along_one_axis_at_298_K_Å": {"Ca": 0.081, "Y": 0.067, "Rh": 0.057, "O": 0.087}, "rms_displacement_along_one_axis_at_0_K_Å": {"Ca": 0.048, "Y": 0.034, "Rh": 0.03, "O": 0.058}, "rms_displacement_by_axis_at_298_K_Å": {"Ca": {"c": 0.08, "perpendicular to c": 0.082}, "Y": {"c": 0.057, "perpendicular to c": 0.071}, "Rh": {"c": 0.051, "perpendicular to c": 0.059}, "O": {"c": 0.076, "perpendicular to c": 0.093}}}, "structure": {"cell": {"a": 9.339, "c": 11.086}, "sites": [["Ca", "18e", 0.3682, 0, 0.25], ["Y", "6a", 0, 0, 0.25], ["Rh", "6b", 0, 0, 0], ["O", "36f", 0.0281, 0.1894, 0.3892]], "relaxed_in": "r²SCAN", "starting_structure": "a guess, made by putting other elements into a known structure and scaling its cell"}, "ground_state": {"method": "r²SCAN", "program": "dft", "energy_above_hull_meV_per_atom": 37, "magnetic_order": "none"}, "notes_on_the_results": {"notes": ["The zone's boundary is listed only where a wave doubles the cell. The softest mode there has 32% of its kinetic energy on Y, 27% on O, 23% on Ca and 18% on Rh, and moves the atoms mostly perpendicular to c."]}, "run_times": {"this_property": ["r²SCAN single point (22 atoms, 4×4×4 k-mesh): 18 s on 4 vCPUs (AMD EPYC).", "r²SCAN single point, 56 runs: from 9 s (22 atoms, 4×4×4 k-mesh) to 38 s (44 atoms, 32 k-points) on 16 vCPUs (AMD EPYC), summing to 23 min.", "r²SCAN DFPT permittivity and Born charges with their ground state (22 atoms, 54 k-points, further k-points of its own for the field's response): 22 s on 16 vCPUs (AMD EPYC).", "phonopy, phonon spectrum and thermal properties from given force constants (22 atoms): 4 s on 4 vCPUs (AMD EPYC).", "phonopy, phonon density of states from given force constants (22 atoms): 2 s on 4 vCPUs (AMD EPYC).", "phonopy, phonon dispersion from given force constants (22 atoms): 1 s on 4 vCPUs (AMD EPYC).", "Together these used 6.2 vCPU-hours."]}}